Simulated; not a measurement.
{"property": "local vibrational modes of a defect", "host": "α-Al₂O₃", "formula": "Al2O3", "defect": "Be on a site of Al", "symbol": "Be_Al", "charge": "+1", "space_group_of_the_host": "R-3c", "series": ["Local modes of an atom on a site of Al in α-Al₂O₃", "Local modes of Be_Al in α-Al₂O₃, by charge", "Local modes of Be_Al(+1) across hosts"], "method": "Every value is calculated by DFT, and not measured, in the plane-wave PAW program VASP 6.6.1, and is in the meta-GGA r²SCAN unless it's under another method's name. The cell has 80 sites, on the lattice of r²SCAN in our DFT code, with one mean-value k-point, a cutoff of 500 eV and the PAW files Al, Be and O_GW_new. Its charge has a uniform background, and its forces no correction for that. Each run began with a rough one in PBEsol, from neutral atoms, whose mismatch in charge can set off a BRMIX warning there. The form and spin that it starts from were the lowest at this charge in HSE06, in a search of many sites, shapes and spins in our DFT code, on an earlier build, in which this charge is stable for some Fermi levels. That leaves out states whose carrier spreads into the host's bands. Such a search misses a lower form in about 4% of cases. r²SCAN relaxed that start, and moved the light atom (Be#1) by ±0.02 Å along three axes. The other force constants began as the perfect supercell's in r²SCAN, with guessed springs for new bonds. Those that a local mode needs were then calculated, by further moves along it, until at least 95% of it lay along calculated moves. That analysis is by our own code. To compare methods, the screened hybrid HSE06 and the GGAs PBEsol and RPBE were each set to relax the defect in that cell, and to move it there along the highest of those modes, up to three (only the highest of a degenerate set), allowing for a small change in their shape. All keep that one lattice. Each method's own would change its values. There is no dispersion term, spin–orbit coupling, temperature or zero-point expansion of the lattice.", "lab_check": "For modes of heavier atoms, r²SCAN passed a check against 45 measured lines in semiconductors, with none in an oxide. It found no mode for one. Its harmonic values of the rest were 2.0% off on average and 9% at worst, and its changes between defects in one host were 8% off, with the right sign in 269 of the 270 that were over 3%. HSE06 was about 2% off, and PBEsol and RPBE 3 to 4% too low. Over both H and heavier atoms, 45 isotope shifts were 4.6% off. Most of the measured lines were read in abstracts, reviews and tables, and no mode in a gap of the host's bands was among them.", "known_error": "In 95 defects in oxides, nitrides and other crystals with wide gaps, a cell of about twice this size changed local modes by 0.5% on average and 2.6% at most, but for one that relaxed otherwise. A 2×2×2 k-mesh changed those of about 120 defects by 0.2% on average and 3% at most. Harder PAW files at 950 eV changed 115 defects' modes by 0.5% on average and 7% at most. Moving every atom changed three defects' by at most 0.2%. A mode near a band's edge can count as local in one cell and not in another, and one can be missed if it's weakly localised, above all in a gap, or if it lies mostly on a displaced neighbour. Under 1,000 cm⁻¹ HSE06's values, which come from its forces, are now and then rough. ", "definitions": "A local mode here lies outside the perfect crystal's phonon bands (over 1% above their top, or in a gap and 2.5% clear of them), and has at least 30% of its kinetic energy on the light atoms and their neighbours. The defect's other atoms may have modes of their own, which are given apart, and only where they were calculated and lie over 2% above the bands. The point group is that of the atoms within about 3 Å of the defect, to 0.05 Å. Modes that it makes degenerate are given as one, at their mean, since the cell's shape and its k-points can split them, and can lower the point group too. Wavenumbers are harmonic unless they're called anharmonic, and are for each element's commonest isotope. Whether a mode shows in infrared absorption or Raman scattering isn't calculated. A light atom's force constants and own wavenumbers are with every other atom held, along its three principal axes, and aren't lines of a spectrum. Its quartiles are those of the wavenumbers among which its kinetic energy along that axis is shared once all atoms move. Inside the host's bands these are rough, since they rest mostly on the perfect crystal's force constants, and are no sharp lines. A small v is a vacancy.", "structure_in_r²SCAN": {"shape": "One Be lies 0.77 Å from a 6-fold site of Al, with 3 O at 1.59 to 1.60 Å.", "point_group": "C1, but within 0.15 Å of C3", "atoms_Å": {"Be#1": "0.000 0.000 0.000", "O#2": "0.896 -1.306 0.099", "O#3": "-1.583 -0.072 0.091", "O#4": "0.704 1.431 0.057", "O#5": "-0.738 1.397 -2.285", "O#6": "-1.637 2.657 -4.243", "O#7": "-0.753 -1.233 -2.223", "O#8": "1.565 -0.020 -2.280"}, "largest_force_left_eV/Å": 0.007}, "electrons_in_r²SCAN": {"net_spin_μB": 2, "moments_in_the_atoms'_spheres_μB": {"O#5": 0.55, "O#6": 0.16, "O#7": 0.18, "O#8": 0.5}, "least_gap_within_one_spin_at_the_k_point_eV": 0.37, "energies_of_other_net_spins_above_it_unrelaxed_eV": {"0 μB, with every electron paired (opposed spins weren't tried, and may lie lower)": 0.7, "4 μB": 8.0}}, "top_of_the_host's_phonon_bands_in_r²SCAN": "877 cm⁻¹, from the force constants of a perfect cell of 190 sites. Those lack the long-range field of the longest longitudinal optical waves, which may lie higher, or in a gap. Without that field a gap among the optical bands can also close, and a mode in it then isn't listed.", "local_modes": [{"r²SCAN_wavenumber_cm⁻¹": 917, "degeneracy": 1, "lies": "5% above the host's phonon bands, but so near them that the longest longitudinal optical waves, which the cell lacks, may reach it", "shares_of_its_kinetic_energy": {"Be#1": 0.58, "O#2": 0.11, "O#3": 0.1}, "moves_for_a_longest_of_1": {"Be#1": "-0.87 0.49 -0.01", "O#2": "0.22 -0.24 0.03", "O#3": "0.31 -0.05 -0.04", "O#4": "0.08 -0.06 0.01", "O#7": "0.05 -0.01 -0.02"}, "changes_of_bonds_with_those_moves": {"Be#1–O#3": -1.16, "Be#1–O#2": 1.22}, "direction_of_Be#1's_move": "89° from the c axis", "by_method_cm⁻¹": {"r²SCAN": 917, "HSE06": 940, "PBEsol": 897, "RPBE": 912, "r²SCAN with harder PAW files at 950 eV": 919}, "methods'_range_as_%_of_their_mean": 4.7}, {"r²SCAN_wavenumber_cm⁻¹": 895, "degeneracy": 1, "lies": "2% above the host's phonon bands, but so near them that the longest longitudinal optical waves, which the cell lacks, may reach it", "shares_of_its_kinetic_energy": {"Be#1": 0.53, "O#4": 0.13, "O#3": 0.05, "O#2": 0.04}, "moves_for_a_longest_of_1": {"Be#1": "-0.49 -0.87 0.04", "O#2": "-0.01 0.21 -0.03", "O#3": "0.21 0.11 -0.02", "O#4": "0.17 0.33 0.04", "O#7": "0.02 -0.01 -0.06"}, "changes_of_bonds_with_those_moves": {"Be#1–O#3": -0.75, "Be#1–O#2": -0.62, "Be#1–O#4": 1.37}, "direction_of_Be#1's_move": "88° from the c axis", "isotopes_in_r²SCAN": [{"change": "¹⁸O in place of ¹⁶O at O#4", "wavenumber_cm⁻¹": 889, "shift_cm⁻¹": -5.8}], "by_method_cm⁻¹": {"r²SCAN": 895, "HSE06": 910, "PBEsol": 892, "RPBE": 906, "r²SCAN with harder PAW files at 950 eV": 896}, "methods'_range_as_%_of_their_mean": 2.0}], "light_atoms_in_r²SCAN": [{"atom": "Be#1", "neighbours_Å": {"O#3": 1.587, "O#2": 1.587, "O#4": 1.596}, "principal_axes": [{"axis": "-0.87 0.49 -0.01", "force_constant_eV/Å²": 20.7, "own_wavenumber_cm⁻¹": 790, "quartiles_cm⁻¹": [620, 920, 920]}, {"axis": "0.49 0.87 -0.06", "force_constant_eV/Å²": 19.2, "own_wavenumber_cm⁻¹": 762, "quartiles_cm⁻¹": [600, 900, 900]}, {"axis": "0.02 0.05 1.00", "force_constant_eV/Å²": 5.28, "own_wavenumber_cm⁻¹": 399, "quartiles_cm⁻¹": [320, 340, 410]}]}], "bonds_by_method_Å": {"mean from Be#1 to O#3, O#2 and O#4": {"r²SCAN": 1.59, "HSE06": 1.589, "PBEsol": 1.593, "RPBE": 1.589, "r²SCAN with harder PAW files at 950 eV": 1.59}}, "host_crystal": {"primitive_cell_Å": ["-4.7596 0.0000 0.0000", "2.3798 -4.1219 0.0000", "-2.3798 1.3740 4.3321"], "supercell_matrices": {"80 sites": [[-2, -2, 0], [-2, 0, 0], [0, 0, -2]]}}, "run_times": ["r²SCAN relaxation, force constants and local modes, in VASP, in the small cell (80 atoms): 4,278 s on 16 vCPUs (AMD EPYC).", "HSE06 relaxation and displacements, in VASP, in the small cell (80 atoms): 2,183 s on 32 vCPUs (AMD EPYC).", "PBEsol relaxation and displacements, in VASP, in the small cell (80 atoms): 915 s on 16 vCPUs (AMD EPYC).", "RPBE relaxation and displacements, in VASP, in the small cell (80 atoms): 1,018 s on 16 vCPUs (AMD EPYC).", "r²SCAN relaxation and displacements, in VASP, in the small cell, with harder PAW files at 950 eV (80 atoms): 2,704 s on 16 vCPUs (Intel Xeon).", "r²SCAN single point at another spin, in VASP, in the small cell, 2 runs (80 atoms): 178 to 206 s each on 16 vCPUs (AMD EPYC)."]}